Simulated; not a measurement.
{"property": "how strain changes a point defect's energies", "host": "germanium", "formula": "Ge", "defect": "Pt on a site of Ge", "symbol": "Pt_Ge", "method": "Plane-wave PAW DFT, in a supercell of 256 sites with one k-point away from Γ, Gaussian smearing of 0.01 eV and no symmetry, at 0 K and without vibrations, dispersion or spin–orbit coupling. Each charge starts from its own lowest site, structure and spin, which a search of many sites, rebonded shapes and random moves had found in r²SCAN and HSE06, without strain. Other low shapes or spins were tried again here, and any that came lower was taken. HSE06 relaxed the atoms to 0.005 eV/Å without strain, and to 0.01 at each strain of the series. DD-r²SCAN and r²SCAN each moved the atoms again, without strain. Each method has its own lattice and elastic constants, and its cutoff's middle is 390 eV in HSE06, 570 eV in DD-r²SCAN and 570 eV in r²SCAN. DD-r²SCAN is a dielectric-dependent global hybrid on r²SCAN, whose 5.8% of exact exchange is the inverse of r²SCAN's optical permittivity. Each relaxed cell was searched for lower electronic states, with an open shell's net spin held. A strained one starts from the unstrained structure and magnetic order, so another form may come lower under strain. Dipoles come from the stress less the perfect supercell's, averaged over the defect's own symmetry. Charged formation energies have Kumagai and Oba's correction, with r²SCAN's static permittivity and its slope in the strain. Their dipoles take the band edge's own slope, in place of the program's estimated offset.", "known_error": "Against measurements, and as a share of their mean size, HSE06 missed the volumes of 12 dopants in Si, Ge, GaAs and diamond by 20% on average, the pressure shifts of 16 levels in Si, Ge, GaAs and InP by 19%, and the traceless dipoles of 6 defects in Si and diamond by 26%, with every clear sign right. Most of those levels' shifts are largely the band's own. No other host was checked, and so no oxide or nitride.", "definitions": "Strain and stress are positive in tension. The conventional cell's a lies along x and its b in the plane of x and y, and tensors are listed as xx, yy, zz, yz, xz and xy. The elastic dipole is minus the formation energy's slope in the strain, with the atoms' chemical potentials fixed. The relaxation volume is that energy's slope in the pressure, where 1 Å³ is 6.24 meV/GPa. It's the crystal's change of volume at a fixed number of sites. An atom's listed neighbours are only its nearest, and may leave out bonds that are over about a tenth longer. A charged defect's values depend on where its electrons go, and have the Fermi level tied to the valence band's top unless they name the conduction band. Where a strain splits either edge, dipoles and slopes take its mean, while the series takes the highest valence state and the lowest conduction one. Germanium's gap and conduction edge are taken at L, as in the real crystal, though a method can put Γ lower. Under biaxial strain the crystal is a film on the named plane with a free face, and under uniaxial stress a bar along the named direction with free sides, both by linear elasticity. Slopes are for the printed orientation under each equivalent plane or direction. The series takes at each sign the one that lowers the energy most, as if the defect could turn. Each charge is oriented and turned by itself, so the difference of two charges' printed slopes needn't be a level's.", "notes": ["In this host relaxation volumes, and the slopes that follow from them, depend on the supercell's size. In r²SCAN a larger supercell changed 9 of 13 tested states' relaxation volumes in this host by 12 to 36%.", "At the charge 0: Another spin lay close in the search, so the spin is uncertain.", "At the charge -1: Another spin lay close in the search, so the spin is uncertain.", "By the search it can also take the charge -2, at which it wasn't strained."], "host_crystal": {"space_group": "Fd-3m", "a_b_c_Å": {"HSE06": [5.686, 5.686, 5.686], "DD-r²SCAN": [5.667, 5.667, 5.667], "r²SCAN": [5.676, 5.676, 5.676]}, "volume_per_atom_Å3": {"HSE06": 22.98, "DD-r²SCAN": 22.75, "r²SCAN": 22.86}, "bulk_modulus_GPa": {"HSE06": 72, "DD-r²SCAN": 74, "r²SCAN": 72}, "elastic_constants_in_HSE06_GPa": {"C11": 128, "C12": 44, "C44": 68}, "band_gap_eV": {"HSE06": 0.74, "DD-r²SCAN": 0.67, "r²SCAN": 0.43}, "gap_under_pressure_meV_per_GPa": {"HSE06": 50.6, "DD-r²SCAN": 48.4, "r²SCAN": 46.5}, "dipole_to_add_per_unit_charge_for_the_conduction_band_in_HSE06_eV": [3.7, 3.7, 3.7, 0.0, 0.0, 0.0]}, "states": [{"charge": 1, "net_spin_μB": 1, "structure_in_HSE06": {"point_group_within_0.04_Å": "2", "in_words": "One Pt has 4 Ge at 2.42 to 2.43 Å, and lies on a site of Ge, which in the perfect crystal has 4 neighbours at a mean 2.46 Å. The largest moments, in μB, are 0.20 on Pt, 0.10 on Ge and 0.10 on Ge.", "nearest_atoms_Å": ["Pt 0.00 0.00 0.00", "Ge 1.49 -1.27 -1.42", "Ge -1.49 -1.27 1.42", "Ge -1.41 1.44 -1.35", "Ge 1.41 1.44 1.35"]}, "Bader_charges_and_volumes_in_HSE06": "Pt -0.84 e and 28.6 Å³", "elastic_dipole_eV": {"HSE06": [2.4, -2.5, -1.0, 0.0, -3.4, 0.0], "DD-r²SCAN": [0.9, -2.3, 0.9, 0.0, -4.1, 0.0], "r²SCAN": [2.5, -2.1, -0.7, 0.0, -3.3, 0.0]}, "relaxation_volume_Å3": {"HSE06": -0.8, "DD-r²SCAN": -0.4, "r²SCAN": -0.2}, "relaxation_volume_with_the_Fermi_level_at_the_conduction_band_Å3": {"HSE06": 7.3, "DD-r²SCAN": 7.4, "r²SCAN": 7.3}, "slopes_of_the_formation_energy": {"meV_per_%_of_biaxial_strain": {"(0 0 1)": {"HSE06": -7, "DD-r²SCAN": 20, "r²SCAN": -10}, "(0 1 0)": {"HSE06": -31, "DD-r²SCAN": -33, "r²SCAN": -33}, "(1 0 0)": {"HSE06": 52, "DD-r²SCAN": 20, "r²SCAN": 45}}, "meV_per_%_of_strain_under_uniaxial_stress": {"[1 1 0], [1 -1 0]": {"HSE06": -3, "DD-r²SCAN": 10, "r²SCAN": -5}, "[1 0 -1]": {"HSE06": -50, "DD-r²SCAN": -58, "r²SCAN": -49}, "[0 1 1], [0 1 -1]": {"HSE06": 25, "DD-r²SCAN": 10, "r²SCAN": 22}, "[1 0 1]": {"HSE06": 20, "DD-r²SCAN": 25, "r²SCAN": 17}}}}, {"charge": 0, "net_spin_μB": 0, "structure_in_HSE06": {"point_group_within_0.04_Å": "-42m", "in_words": "One Pt has 4 Ge at 2.41 Å, and lies on a site of Ge, which in the perfect crystal has 4 neighbours at a mean 2.46 Å.", "nearest_atoms_Å": ["Pt 0.00 0.00 0.00", "Ge 1.54 -1.31 -1.31", "Ge -1.54 1.31 -1.31", "Ge -1.54 -1.31 1.31", "Ge 1.54 1.31 1.31"]}, "Bader_charges_and_volumes_in_HSE06": "Pt -0.87 e and 28.4 Å³", "elastic_dipole_eV": {"HSE06": [7.2, -4.9, -4.9, 0.0, 0.0, 0.0], "DD-r²SCAN": [7.3, -4.6, -4.6, 0.0, 0.0, 0.0], "r²SCAN": [7.0, -4.3, -4.3, 0.0, 0.0, 0.0]}, "relaxation_volume_Å3": {"HSE06": -1.9, "DD-r²SCAN": -1.4, "r²SCAN": -1.2}, "slopes_of_the_formation_energy": {"meV_per_%_of_biaxial_strain": {"(0 0 1), (0 1 0)": {"HSE06": -57, "DD-r²SCAN": -59, "r²SCAN": -57}, "(1 0 0)": {"HSE06": 149, "DD-r²SCAN": 142, "r²SCAN": 135}}, "meV_per_%_of_strain_under_uniaxial_stress": {"[1 1 0], [1 -1 0], [1 0 -1], [1 0 1]": {"HSE06": -28, "DD-r²SCAN": -29, "r²SCAN": -28}, "[0 1 1], [0 1 -1]": {"HSE06": 73, "DD-r²SCAN": 70, "r²SCAN": 66}}}}, {"charge": -1, "net_spin_μB": 1, "structure_in_HSE06": {"point_group_within_0.04_Å": "mm2", "in_words": "One Pt has 4 Ge at 2.38 to 2.41 Å, and lies 0.15 Å from a site of Ge, which in the perfect crystal has 4 neighbours at a mean 2.46 Å. The largest moments, in μB, are 0.24 on Pt, 0.10 on Ge and 0.10 on Ge.", "nearest_atoms_Å": ["Pt 0.00 0.00 0.00", "Ge -1.50 -1.50 1.08", "Ge 1.50 1.50 1.08", "Ge 1.38 -1.38 -1.41", "Ge -1.38 1.38 -1.41"]}, "Bader_charges_and_volumes_in_HSE06": "Pt -0.88 e and 28.1 Å³", "elastic_dipole_eV": {"HSE06": [2.9, 2.9, -6.5, 0.0, 0.0, 4.3], "DD-r²SCAN": [3.1, 3.1, -6.2, 0.0, 0.0, 4.3], "r²SCAN": [3.1, 3.1, -5.9, 0.0, 0.0, 4.2]}, "relaxation_volume_Å3": {"HSE06": -0.5, "DD-r²SCAN": 0.0, "r²SCAN": 0.2}, "relaxation_volume_with_the_Fermi_level_at_the_conduction_band_Å3": {"HSE06": -8.6, "DD-r²SCAN": -7.8, "r²SCAN": -7.3}, "slopes_of_the_formation_energy": {"meV_per_%_of_biaxial_strain": {"(0 0 1)": {"HSE06": -104, "DD-r²SCAN": -105, "r²SCAN": -102}, "(0 1 0), (1 0 0)": {"HSE06": 56, "DD-r²SCAN": 53, "r²SCAN": 50}}, "meV_per_%_of_strain_under_uniaxial_stress": {"[1 1 0]": {"HSE06": -95, "DD-r²SCAN": -95, "r²SCAN": -92}, "[1 -1 0]": {"HSE06": -7, "DD-r²SCAN": -8, "r²SCAN": -8}, "[1 0 -1], [0 1 1], [1 0 1], [0 1 -1]": {"HSE06": 28, "DD-r²SCAN": 26, "r²SCAN": 24}}}}], "levels": [{"transition": "(+1/0)", "above_the_valence_band_eV": {"HSE06": 0.09, "DD-r²SCAN": 0.11, "r²SCAN": 0.04}, "growth_of_its_distance_from_the_valence_band_meV_per_GPa": {"HSE06": -7, "DD-r²SCAN": -6, "r²SCAN": -6}, "growth_of_its_distance_from_the_conduction_band_meV_per_GPa": {"HSE06": 58, "DD-r²SCAN": 54, "r²SCAN": 53}}, {"transition": "(0/-1)", "above_the_valence_band_eV": {"HSE06": 0.49, "DD-r²SCAN": 0.45, "r²SCAN": 0.37}, "growth_of_its_distance_from_the_valence_band_meV_per_GPa": {"HSE06": 9, "DD-r²SCAN": 9, "r²SCAN": 8}, "growth_of_its_distance_from_the_conduction_band_meV_per_GPa": {"HSE06": 42, "DD-r²SCAN": 40, "r²SCAN": 38}}], "agreement_of_the_methods": "Each of the defect's volumes and slopes has 3 methods. Of the 23 that aren't close to zero, they differ on the sign of 2 (the biaxial slope for the charge +1 on (0 0 1) and the uniaxial slope for the charge +1 on [1 1 0]), and their range is a median 11% of the largest size. They agree on the order of the charges' volumes.", "series_in_HSE06": {"hydrostatic_pressure": {"volume_change_%": [-1.5, 0.0, 1.5], "pressure_GPa": [1.13, 0.0, -1.04], "band_gap_eV": [0.796, 0.74, 0.686], "charge_+1": {"change_in_formation_energy_meV": [-6, 0, 6], "the_same_at_the_conduction_band_meV": [50, 0, -49], "mean_distance_from_Pt_to_its_4_nearest_Ge_Å": [2.415, 2.423, 2.432]}, "charge_0": {"change_in_formation_energy_meV": [-14, 0, 13], "mean_distance_from_Pt_to_its_4_nearest_Ge_Å": [2.402, 2.409, 2.417]}, "charge_-1": {"change_in_formation_energy_meV": [-5, 0, 2], "mean_distance_from_Pt_to_its_4_nearest_Ge_Å": [2.387, 2.395, 2.402]}, "(+1/0)_above_the_valence_band_eV": [0.085, 0.092, 0.099], "(0/-1)_above_the_valence_band_eV": [0.5, 0.491, 0.48]}, "biaxial_strain_on_(0 0 1)_unless_another_is_named": {"strain_%": [-2.0, -1.0, 0.0, 1.0, 2.0], "stress_GPa": [-3.05, -1.47, 0.0, 1.36, 2.62], "volume_change_per_unit_strain": 1.3, "band_gap_eV": [0.715, 0.735, 0.74, 0.598, 0.45], "rise_of_the_valence_top_beyond_its_mean_slope_meV": [101, 48, 0, 91, 179], "what_spin–orbit_coupling_would_add_to_that_rise_meV": [1, 0, 0, -35, -54], "charge_+1": {"plane": ["(1 0 0)", "(1 0 0)", null, "(0 1 0)", "(0 1 0)"], "change_in_formation_energy_meV": [-87, -37, 0, 55, 95], "the_same_at_the_conduction_band_meV": [-113, -42, 0, -88, -195], "mean_distance_from_Pt_to_its_4_nearest_Ge_Å": [2.408, 2.416, 2.423, 2.431, 2.437]}, "charge_0": {"plane": ["(1 0 0)", "(1 0 0)", null, "(0 0 1)", "(0 0 1)"], "change_in_formation_energy_meV": [-342, -160, 0, -59, -122], "mean_distance_from_Pt_to_its_4_nearest_Ge_Å": [2.396, 2.402, 2.409, 2.416, 2.423]}, "charge_-1": {"plane": ["(0 1 0)", "(0 1 0)", null, "(0 0 1)", "(0 0 1)"], "change_in_formation_energy_meV": [-319, -136, 0, -194, -383], "mean_distance_from_Pt_to_its_4_nearest_Ge_Å": [2.381, 2.388, 2.395, 2.401, 2.408]}, "(+1/0)_above_the_valence_band_eV": [-0.163, -0.031, 0.092, -0.022, -0.125], "notes": ["At -2%, -1%, +1% and +2%, (+1/0) lies in the valence band, so the charge +1 isn't stable in the gap there, though the supercell holds it."], "(0/-1)_above_the_valence_band_eV": [0.514, 0.515, 0.491, 0.356, 0.229]}, "uniaxial_stress_along_[1 1 0]_unless_another_is_named": {"strain_%": [-1.0, 0.0, 1.0], "stress_GPa": [-1.42, 0.0, 1.35], "volume_change_per_unit_strain": 0.64, "band_gap_eV": [0.639, 0.74, 0.616], "rise_of_the_valence_top_beyond_its_mean_slope_meV": [68, 0, 44], "what_spin–orbit_coupling_would_add_to_that_rise_meV": [-27, 0, -12], "charge_+1": {"direction": ["[0 1 1]", null, "[1 0 -1]"], "change_in_formation_energy_meV": [27, 0, -14], "the_same_at_the_conduction_band_meV": [-74, 0, -138], "mean_distance_from_Pt_to_its_4_nearest_Ge_Å": [2.42, 2.423, 2.427]}, "charge_0": {"direction": ["[0 1 1]", null, "[1 1 0]"], "change_in_formation_energy_meV": [-78, 0, -68], "mean_distance_from_Pt_to_its_4_nearest_Ge_Å": [2.406, 2.409, 2.411]}, "charge_-1": {"direction": ["[1 0 -1]", null, "[1 1 0]"], "change_in_formation_energy_meV": [-119, 0, -137], "mean_distance_from_Pt_to_its_4_nearest_Ge_Å": [2.391, 2.395, 2.398]}, "(+1/0)_above_the_valence_band_eV": [-0.013, 0.092, 0.037], "notes": ["At -1%, (+1/0) lies in the valence band, so the charge +1 isn't stable in the gap there, though the supercell holds it."], "(0/-1)_above_the_valence_band_eV": [0.45, 0.491, 0.422]}}, "run_times": ["HSE06 relaxation and search for lower states of the perfect supercell, in the DFT code (256 atoms): 84 s on one H200.", "HSE06 relaxation and search for lower states, in the DFT code, 4 runs (256 atoms): 105 to 219 s each on one H100.", "HSE06 relaxations and searches for lower states under strain of the perfect supercell, in the DFT code, 7 runs (256 atoms): 146 to 286 s each on one H200.", "HSE06 relaxations and searches for lower states under strain, in the DFT code, 3 runs (256 atoms): 816 to 898 s each on one H100.", "r²SCAN relaxation and search for lower states of the perfect supercell, in the DFT code (256 atoms): 295 s on 32 vCPUs (AMD EPYC).", "r²SCAN relaxation, in the DFT code, 4 runs (256 atoms): 601 to 1,560 s each on 32 vCPUs (AMD EPYC 9755).", "HSE06 relaxation, in the DFT code, 4 runs (256 atoms): 41 to 71 s each on one H100.", "DD-r²SCAN relaxation and search for lower states of the perfect supercell, in the DFT code (256 atoms): 132 s on one H200.", "DD-r²SCAN relaxation and search for lower states, in the DFT code, 3 runs (256 atoms): 186 to 342 s each on one H100.", "r²SCAN relaxation and search for lower states, in the DFT code, 3 runs (256 atoms): 1,347 to 2,376 s each on 32 vCPUs (AMD EPYC 9755)."]}